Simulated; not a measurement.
{"property": "how strain changes a point defect's energies", "host": "β-Ga2O3", "formula": "Ga2O3", "defect": "F on a site of O paired with a vacancy of O", "symbol": "F_O–v_O", "method": "Plane-wave PAW DFT, in a supercell of 170 sites with one k-point away from Γ, Gaussian smearing of 0.01 eV and no symmetry, at 0 K and without vibrations, dispersion or spin–orbit coupling. Each charge starts from its own lowest site, structure and spin, which a search of many sites, rebonded shapes and random moves had found in r²SCAN and HSE06, without strain and with an older build. HSE06 relaxed the atoms to 0.005 eV/Å without strain, and to 0.01 at each strain of the series. DD-r²SCAN and r²SCAN each moved the atoms again, without strain. Each method has its own lattice and elastic constants, and its cutoff's middle is 510 eV in HSE06, 570 eV in DD-r²SCAN and 570 eV in r²SCAN. DD-r²SCAN is a dielectric-dependent global hybrid on r²SCAN, whose 26.5% of exact exchange is the inverse of r²SCAN's optical permittivity. G₀W₀ gives only the slope of the host's gap, on r²SCAN's orbitals and lattice and among 4×2×2 k-points, and warned that its gap or screening isn't converged. Each relaxed cell was searched for lower electronic states. A strained one starts from the unstrained structure and magnetic order, so another form may come lower under strain. Dipoles come from the stress less the perfect supercell's, averaged over the defect's own symmetry. Charged formation energies have Kumagai and Oba's correction, with r²SCAN's static permittivity and its slope in the strain. Their dipoles take the band edge's own slope, in place of the program's estimated offset.", "known_error": "Against measurements, and as a share of their mean size, HSE06 missed the volumes of 12 dopants in Si, Ge, GaAs and diamond by 20% on average, the pressure shifts of 16 levels in Si, Ge, GaAs and InP by 19%, and the traceless dipoles of 6 defects in Si and diamond by 26%, with every clear sign right. Most of those levels' shifts are largely the band's own. No other host was checked, and so no oxide or nitride.", "definitions": "Strain and stress are positive in tension. The conventional cell's a lies along x and its b in the plane of x and y, and tensors are listed as xx, yy, zz, yz, xz and xy. The elastic dipole is minus the formation energy's slope in the strain, with the atoms' chemical potentials fixed. The relaxation volume is that energy's slope in the pressure, where 1 Å³ is 6.24 meV/GPa. It's the crystal's change of volume at a fixed number of sites. An atom's listed neighbours are only its nearest, and may leave out bonds that are over about a tenth longer. So these volumes and the series leave out the new site that a vacancy's atom may take elsewhere, which its formation volume and enthalpy would include. A charged defect's values depend on where its electrons go, and have the Fermi level tied to the valence band's top unless they name the conduction band. Where a strain splits either edge, dipoles and slopes take its mean, while the series takes the highest valence state and the lowest conduction one. Under biaxial strain the crystal is a film on the named plane with a free face, and under uniaxial stress a bar along the named direction with free sides, both by linear elasticity. The values hold only for the printed form and its copies under the host's symmetry. Any form on an unlike site or along an unlike bond wasn't strained, though it can lie close in energy and have slopes of the other sign.", "notes": ["At the charge +3: In the search this pair lay above its separated parts at every Fermi level, so it isn't bound, and would last only while they can't move."], "host_crystal": {"space_group": "C2/m", "a_b_c_Å": {"HSE06": [12.279, 3.042, 5.808], "DD-r²SCAN": [12.163, 3.017, 5.77], "r²SCAN": [12.256, 3.04, 5.809]}, "β_in_HSE06_degrees": 103.8, "volume_per_atom_Å3": {"HSE06": 10.53, "DD-r²SCAN": 10.28, "r²SCAN": 10.51}, "bulk_modulus_GPa": {"HSE06": 181, "DD-r²SCAN": 197, "r²SCAN": 181}, "elastic_constants_in_HSE06_GPa": {"C11": 246, "C12": 127, "C13": 135, "C15": -19, "C22": 357, "C23": 81, "C25": 14, "C33": 358, "C35": 8, "C44": 52, "C46": 18, "C55": 76, "C66": 99}, "band_gap_eV": {"HSE06": 4.19, "DD-r²SCAN": 5.74, "r²SCAN": 3.02}, "gap_under_pressure_meV_per_GPa": {"HSE06": 46.3, "DD-r²SCAN": 44.7, "r²SCAN": 45.0, "G₀W₀": 53.8}, "dipole_to_add_per_unit_charge_for_the_conduction_band_in_HSE06_eV": [8.4, 7.8, 9.0, 0.0, -0.6, 0.0]}, "states": [{"charge": 3, "net_spin_μB": 0, "structure_in_HSE06": {"point_group_within_0.1_Å": "1", "in_words": "One F has 1 Ga at 1.93 Å and 2 Ga at 2.16 to 2.24 Å, and lies on a site of O, which in the perfect crystal has 3 neighbours at a mean 1.91 Å. One Ga lies between the sites, with 3 O at 1.79 to 1.81 Å. A site of Ga, which in the perfect crystal has 4 neighbours at a mean 1.84 Å, is empty, with 3 O at 1.82 to 1.97 Å from its middle. A site of O, which in the perfect crystal has 3 neighbours at a mean 1.91 Å, is empty, with 2 Ga at 2.23 to 2.24 Å from its middle. The host's other largest moves are Ga by 0.31 Å.", "nearest_atoms_Å": ["F -2.08 1.11 -0.28", "Ga 1.11 -0.38 1.30", "O 1.78 -1.87 0.58", "O 1.77 1.13 0.61", "O -0.64 -0.34 1.77", "Ga -2.66 1.16 -2.12", "Ga -2.54 -0.46 1.13", "Ga 0.73 -2.07 -2.76", "Ga 0.73 1.34 -2.78", "Ga -2.52 2.79 1.14"]}, "Bader_charges_and_volumes_in_HSE06": "F -0.81 e and 13.2 Å³; Ga +1.96 e and 8.7 Å³; the perfect host's Ga +2.01 e and 7.7 Å³; the perfect host's O -1.34 e and 12.4 Å³", "elastic_dipole_eV": {"HSE06": [1.1, 6.4, 11.7, 0.6, -0.5, -0.3], "r²SCAN": [0.1, 5.5, 11.1, 0.7, -0.9, -0.3]}, "relaxation_volume_Å3": {"HSE06": 4.9, "DD-r²SCAN": 4.2, "r²SCAN": 4.1}, "relaxation_volume_with_the_Fermi_level_at_the_conduction_band_Å3": {"HSE06": 27.1, "DD-r²SCAN": 25.7, "r²SCAN": 25.7}, "slopes_of_the_formation_energy": {"meV_per_%_of_biaxial_strain": {"(0 0 1)": {"HSE06": -4, "r²SCAN": 14}}, "meV_per_%_of_strain_under_uniaxial_stress": {"[1 0 0]": {"HSE06": 47, "DD-r²SCAN": 50, "r²SCAN": 54}}}}, {"charge": 1, "net_spin_μB": 0, "structure_in_HSE06": {"point_group_within_0.1_Å": "1", "in_words": "One F has 3 Ga at 2.05 to 2.13 Å, and lies on a site of O, which in the perfect crystal has 3 neighbours at a mean 1.91 Å. A site of O, which in the perfect crystal has 3 neighbours at a mean 1.87 Å, is empty, with 1 Ga at 1.49 Å, 1 Ga at 1.65 Å and 1 Ga at 2.15 Å from its middle. The host's other largest moves are Ga by 0.40 Å.", "nearest_atoms_Å": ["F 0.73 -0.76 1.01", "Ga 0.14 -0.45 -0.93", "Ga 0.26 2.05 -0.71", "Ga 0.35 -2.36 2.33", "Ga 0.38 0.85 2.35", "Ga -2.84 0.77 -1.37"]}, "Bader_charges_and_volumes_in_HSE06": "F -0.81 e and 12.1 Å³", "elastic_dipole_eV": {"HSE06": [0.8, -9.0, 1.2, 0.0, 1.4, -0.1], "DD-r²SCAN": [-9.6, 0.0, 1.6, -0.1], "r²SCAN": [0.0, -9.3, 0.7, 0.0, 1.3, 0.0]}, "relaxation_volume_Å3": {"HSE06": -1.7, "DD-r²SCAN": -2.0, "r²SCAN": -2.2}, "relaxation_volume_with_the_Fermi_level_at_the_conduction_band_Å3": {"HSE06": 5.7, "DD-r²SCAN": 5.2, "r²SCAN": 5.0}, "slopes_of_the_formation_energy": {"meV_per_%_of_biaxial_strain": {"(0 0 1)": {"HSE06": 88, "DD-r²SCAN": 95, "r²SCAN": 96}}, "meV_per_%_of_strain_under_uniaxial_stress": {"[1 0 0]": {"HSE06": -35, "DD-r²SCAN": -34, "r²SCAN": -29}}}}], "levels": [{"transition": "(+3/+1)", "notes": ["These charges' lowest forms are different centres, on unlike sites, along unlike axes or with their parts exchanged. So this level and its shifts hold only if the defect can move from one to the other."], "above_the_valence_band_eV": {"HSE06": 2.27, "DD-r²SCAN": 2.94, "r²SCAN": 1.33}, "growth_of_its_distance_from_the_valence_band_meV_per_GPa": {"HSE06": -21, "DD-r²SCAN": -19, "r²SCAN": -19}, "growth_of_its_distance_from_the_conduction_band_meV_per_GPa": {"HSE06": 67, "DD-r²SCAN": 64, "r²SCAN": 64}}], "agreement_of_the_methods": "Each of the defect's volumes and slopes has 3 methods. Of the 10 that aren't close to zero, they differ on the sign of 1 (the biaxial slope for the charge +3 on (0 0 1)), and their range is a median 13% of the largest size. They agree on the order of the charges' volumes.", "series_in_HSE06": {"hydrostatic_pressure": {"volume_change_%": [-1.5, 0.0, 1.5], "pressure_GPa": [2.8, 0.0, -2.63], "band_gap_eV": [4.316, 4.19, 4.065], "charge_+3": {"change_in_formation_energy_meV": [72, 0, -90], "the_same_at_the_conduction_band_meV": [450, 0, -465], "mean_distance_from_F_to_its_1_nearest_Ga_Å": [1.92, 1.925, 1.929], "mean_distance_from_an_empty_site_of_O_to_its_neighbours_less_any_that_has_left_its_site_Å": [2.216, 2.233, 2.25]}, "charge_+1": {"change_in_formation_energy_meV": [-34, 0, 22], "the_same_at_the_conduction_band_meV": [92, 0, -103], "mean_distance_from_F_to_its_3_nearest_Ga_Å": [2.088, 2.096, 2.105], "mean_distance_from_an_empty_site_of_O_to_its_neighbours_Å": [1.741, 1.762, 1.783]}, "(+3/+1)_between_different_centres_above_the_valence_band_eV": [2.217, 2.27, 2.326]}, "biaxial_strain_on_(0 0 1)": {"strain_%": [-2.0, -1.0, 0.0, 1.0, 2.0], "stress_GPa": [-7.17, -3.62, 0.0, 3.62, 7.17], "volume_change_per_unit_strain": 1.39, "band_gap_eV": [4.386, 4.293, 4.19, 4.038, 3.861], "rise_of_the_valence_top_beyond_its_mean_slope_meV": [-2, -1, 0, 41, 98], "charge_+3": {"change_in_formation_energy_meV": [-105, -34, 0, 112, 238], "the_same_at_the_conduction_band_meV": [482, 274, 0, -345, -750], "mean_distance_from_F_to_its_1_nearest_Ga_Å": [1.929, 1.927, 1.925, 1.921, 1.916], "mean_distance_from_an_empty_site_of_O_to_its_neighbours_less_any_that_has_left_its_site_Å": [2.207, 2.22, 2.233, 2.246, 2.259]}, "charge_+1": {"change_in_formation_energy_meV": [-197, -94, 0, 121, 242], "the_same_at_the_conduction_band_meV": [-2, 9, 0, -31, -87], "mean_distance_from_F_to_its_3_nearest_Ga_Å": [2.092, 2.094, 2.096, 2.099, 2.102], "mean_distance_from_an_empty_site_of_O_to_its_neighbours_Å": [1.715, 1.738, 1.762, 1.786, 1.812]}, "(+3/+1)_between_different_centres_above_the_valence_band_eV": [2.224, 2.24, 2.27, 2.274, 2.272]}, "uniaxial_stress_along_[1 0 0]": {"strain_%": [-1.0, 0.0, 1.0], "stress_GPa": [-1.6, 0.0, 1.59], "volume_change_per_unit_strain": 0.39, "band_gap_eV": [4.221, 4.19, 4.157], "charge_+3": {"change_in_formation_energy_meV": [-62, 0, 51], "the_same_at_the_conduction_band_meV": [31, 0, -48], "mean_distance_from_F_to_its_1_nearest_Ga_Å": [1.921, 1.925, 1.929], "mean_distance_from_an_empty_site_of_O_to_its_neighbours_less_any_that_has_left_its_site_Å": [2.24, 2.233, 2.226]}, "charge_+1": {"change_in_formation_energy_meV": [31, 0, -37], "the_same_at_the_conduction_band_meV": [61, 0, -70], "mean_distance_from_F_to_its_3_nearest_Ga_Å": [2.101, 2.096, 2.091], "mean_distance_from_an_empty_site_of_O_to_its_neighbours_Å": [1.746, 1.762, 1.778]}, "(+3/+1)_between_different_centres_above_the_valence_band_eV": [2.316, 2.27, 2.226]}}, "run_times": ["HSE06 relaxation and search for lower states of the perfect supercell, in the DFT code (170 atoms): 29 s on one H200.", "HSE06 relaxation and search for lower states, in the DFT code (169 atoms): 29 s on one H200.", "HSE06 relaxations and searches for lower states under strain of the perfect supercell, in the DFT code, 2 runs (170 atoms): 53 to 57 s each on one H200.", "HSE06 relaxations and searches for lower states under strain of the perfect supercell, in the DFT code (170 atoms): 91 s on one H100.", "HSE06 relaxations and searches for lower states under strain, in the DFT code (169 atoms): 186 s on one H200.", "HSE06 relaxation and search for lower states, in the DFT code (169 atoms): 31 s on one H100.", "HSE06 relaxations and searches for lower states under strain, in the DFT code (169 atoms): 191 s on one H100.", "DD-r²SCAN relaxation and search for lower states of the perfect supercell, in the DFT code (170 atoms): 42 s on one H200.", "DD-r²SCAN relaxation and search for lower states, in the DFT code (169 atoms): 41 s on one H100.", "DD-r²SCAN relaxation and search for lower states, in the DFT code (169 atoms): 40 s on one H200.", "r²SCAN relaxation and search for lower states of the perfect supercell, in the DFT code (170 atoms): 139 s on 8 vCPUs (AMD EPYC).", "r²SCAN relaxation and search for lower states, in the DFT code, 2 runs (169 atoms): 196 to 209 s each on 8 vCPUs (AMD EPYC)."]}